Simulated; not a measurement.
{"property": "nucleation of a metal on a surface: a small cluster, flat against heaped", "metal": "Mo", "atoms": 2, "substrate": "Ru(0001), with a quarter layer of O in hcp hollows (2×2)", "series": ["Mo clusters on Ru(0001), with a quarter layer of O in hcp hollows (2×2), by the number of atoms", "Clusters of 2 atoms on Ru(0001), with a quarter layer of O in hcp hollows (2×2), by the metal", "Clusters of 2 Mo atoms, by the substrate"], "slab": "The slab was cut from the bulk crystal, with 4 atomic layers. The lowest 2 are held at the bulk's places. Its cell has 68 atoms.", "method": "Plane-wave PAW DFT, with a dipole correction, a 3×3 k-mesh and 0.15 eV of Gaussian smearing, from which the energies are extrapolated to none. r²SCAN+rVV10 (cutoff 570 eV) chose the structures. RPBE (510 eV) and PBEsol (510 eV) relaxed those again wherever they give a value, with no wider search. All are on r²SCAN+rVV10's lattice. In the DFT code each final energy had a search for lower electronic states with collinear spins, which doesn't try every magnetic order. There is no spin–orbit, zero-point or thermal term, and no vibrations were calculated. The free atom is in each method's lowest state, which needn't be the real atom's.", "search": "The learned potentials PET-MAD-S v1.6.0 and PET-OMat-S v1.0.0 (with D3) and a third one relaxed 350 random, grown and altered starts, and any that split or came within 4.3 Å of its periodic image was dropped. r²SCAN+rVV10 at 450 eV on a 2×2 k-mesh shifted off Γ began to relax 12 of their low structures, and went on with 5, of which 3 had the full settings. A potential also chose some of the relaxations' steps, but every structure here ends on DFT's own forces (at most 0.06 eV/Å, or 0.08 in the other relaxed methods).", "definitions": "A cluster is heaped if an atom sits on top of others, or stands over 1.2 Å above one and clearly further from the slab, so an upright one counts. Any other is called flat, and can be tilted, puckered or even three-dimensional. Either may be a saddle. One under which a bond of the slab has parted counts apart, as reacted. Reactions, alloying and defects weren't searched for. But for their difference, the energies are of the lower of flat and heaped, and a positive binding is a gain.", "known_errors": "This method missed our own marks against measurements. In r²SCAN+rVV10, dimers' binding on metals had a median error of 47% (0.09 eV; always guessing the measured median gives 34%), too strong in 6 of 14, with the right sign in 10 of 11 changes over 0.1 eV. Lone atoms' binding, nearly all on metals, had a median error of 26% (0.53 eV; always guessing the measured median gives 15%), too strong in 21 of 26, with the right sign in 48 of 62 changes over 0.1 eV. Whether the flat cluster of six is the lower gave the observed wetting in 50 of 59 pairs, and wrongly said 'wets' in 9 and 'does not wet' in 0, while guessing that metals alone are wetted gets 50. No nitride, silica or passivated face was among these. A search of twice the effort from another seed, on 25 random pairs of this sort, ended over 0.1 eV lower for 8 of 129 structures and as much higher for 1 (by at most 1.2 eV, or 11% of that one's binding against free atoms). It found 6 forms that the first hadn't, and missed 3. With a denser mesh (and a metal one layer thicker) or a wider sheet, the binding per atom of 12 clusters of four against free atoms moved by at most 0.09 eV (2%). Heaped less flat moved by at most 0.11 eV (10% of its mean size), but for one case whose new search missed the lowest heap, by 2.0 eV.", "doubts": ["Some of these results are doubtful; see the notes after them."], "energies_eV": {"binding per atom, against lone adatoms": {"r²SCAN+rVV10": 0.45, "RPBE": 0.5, "PBEsol": 0.48}, "binding of the last atom, against a lone adatom": {"r²SCAN+rVV10": 0.9, "RPBE": 1.0, "PBEsol": 0.95}, "energy per atom over the bulk metal": {"r²SCAN+rVV10": 1.83, "RPBE": 1.76, "PBEsol": 1.86}, "binding per atom, against free atoms": {"r²SCAN+rVV10": 4.15, "RPBE": 3.89, "PBEsol": 5.26}}, "agreement_on_the_sign": {"binding per atom, against lone adatoms": "all 3 methods agree"}, "forms_not_found": {"heaped": "The potentials' search gave no heaped structure, so DFT tried none."}, "reacted_over_the_lowest_intact_in_r²SCAN+rVV10_eV": -3.58, "structures_in_r²SCAN+rVV10": {"surface_cell_ang": [[10.79, 0.0], [-5.39, 9.34]], "flat": {"shape": "a line", "raised_atoms": 0, "distances_between_neighbours_ang": [2.18], "each_atom's_nearest_in_the_slab_ang": ["O 2.02", "O 2.37, Ru 2.50, Ru 2.52, Ru 2.70"], "heights_over_the_clean_slab's_highest_atom_but_H_ang": [0.96, 0.88], "largest_move_of_a_slab_atom_but_H_ang": 0.29, "bader_charge_e": 1.2, "atoms'_Hirshfeld_moments_muB": [0.0, 0.0], "moment_of_the_cell_muB": 0.0, "work_function_eV": 4.1, "binding_within_the_cluster_lifted_off_and_frozen_eV": 2.37, "binding_of_that_frozen_cluster_to_the_slab_eV": 5.93, "distance_to_its_periodic_image_ang": 8.9, "atoms_from_its_middle_ang": ["Mo -0.09 -1.09 0.04", "Mo 0.09 1.09 -0.04"], "nearest_slab_atoms_ang": ["O 1.71 -1.68 -0.65", "O -0.93 3.09 -0.79", "Ru 0.46 2.40 -2.13", "Ru -0.99 0.02 -2.05", "Ru 0.38 -2.43 -2.10", "Ru 1.76 0.08 -1.90", "Ru -2.20 -2.37 -2.00", "Ru -2.37 2.28 -2.02"]}, "reacted": {"shape": "a line", "distances_between_neighbours_ang": [2.87], "each_atom's_nearest_in_the_slab_ang": ["O 1.79, O 1.90", "O 1.79, O 1.90"], "heights_over_the_clean_slab's_highest_atom_but_H_ang": [0.83, 0.83], "slab_bonds_parted": {"O–Ru": 7}, "largest_move_of_a_slab_atom_but_H_ang": 2.69, "bader_charge_e": 2.95, "atoms'_Hirshfeld_moments_muB": [0.0, 0.0], "moment_of_the_cell_muB": 0.0, "work_function_eV": 4.98, "distance_to_its_periodic_image_ang": 7.9, "atoms_from_its_middle_ang": ["Mo 0.72 -1.25 0.00", "Mo -0.72 1.25 0.00"], "nearest_slab_atoms_ang": ["O -0.66 3.03 0.09", "O 2.29 -2.09 0.09", "O -0.26 -0.15 1.21", "Ru -0.50 -1.89 -1.95", "Ru -1.89 0.51 -1.95", "Ru 0.95 0.55 -1.81", "Ru -0.44 2.97 -1.99", "Ru 2.35 -1.87 -1.99"]}}, "lone_adatom": {"binding_against_the_free_atom_eV": {"r²SCAN+rVV10": 3.7, "RPBE": 3.39, "PBEsol": 4.78}, "in_r²SCAN+rVV10": {"each_atom's_nearest_in_the_slab_ang": ["Ru 2.24, Ru 2.48, Ru 2.48"], "heights_over_the_clean_slab's_highest_atom_but_H_ang": [0.69], "largest_move_of_a_slab_atom_but_H_ang": 0.15, "bader_charge_e": 0.69, "atoms'_Hirshfeld_moments_muB": [1.2], "moment_of_the_cell_muB": 0.0, "work_function_eV": 4.41}}, "free_atom's_unpaired_electrons": {"r²SCAN+rVV10": 6.0, "RPBE": 6.0, "PBEsol": 6.0}, "bulk_metal_cohesive_energy_eV": {"r²SCAN+rVV10": 5.99, "RPBE": 5.65, "PBEsol": 7.12}, "clean_slab_in_r²SCAN+rVV10": {"work_function_eV": 5.3}, "notes_on_the_results": {"doubts": ["With 1 and 2 Mo a reacted structure lies lower in r²SCAN+rVV10, so the intact ones that the energies use are only metastable.", "The clean slab is magnetic in r²SCAN+rVV10, which may be an artefact, and the energies there include whatever of that magnetism the metal quenches."]}, "run_times": ["relaxations with a learned potential, and not DFT, 4 runs (69 to 70 atoms): 2 to 14 s each on one shared H100.", "search for a cluster's structures on the learned potential PET-MAD-S v1.6.0, 2 runs (69 to 70 atoms): 321 to 531 s each on 8 vCPUs (AMD EPYC).", "search for a cluster's structures on the learned potential PET-OMat-S v1.0.0, 2 runs (69 to 70 atoms): 75 to 167 s each on 8 vCPUs (AMD EPYC, Intel Xeon).", "r²SCAN+rVV10 points of a first look at a cluster, in the DFT code, 9 runs (69 to 70 atoms): 234 to 452 s each on 8 vCPUs (AMD EPYC, Intel Xeon).", "r²SCAN+rVV10 points of a first look at a cluster (first steps chosen on PET-MAD-S v1.6.0, corrected to them), in the DFT code, 3 runs (69 to 70 atoms): 347 to 400 s each on 8 vCPUs (AMD EPYC, Intel Xeon).", "r²SCAN+rVV10 points of a first look at a cluster (first steps chosen on PET-OMat-S v1.0.0, corrected to them), in the DFT code, 8 runs (69 to 70 atoms): 232 to 425 s each on 8 vCPUs (AMD EPYC, Intel Xeon).", "r²SCAN+rVV10 points that relax a cluster, with the search for lower states (first steps chosen on PET-MAD-S v1.6.0, corrected to them), in the DFT code (70 atoms): 2,139 s on 16 vCPUs (AMD EPYC).", "r²SCAN+rVV10 points that relax a cluster, with the search for lower states, in the DFT code, 3 runs (69 to 70 atoms): 2,526 to 3,583 s each on 16 vCPUs (AMD EPYC, Intel Xeon).", "RPBE points that relax a cluster, with the search for lower states, in the DFT code (70 atoms): 631 s on 16 vCPUs (AMD EPYC).", "PBEsol points that relax a cluster, with the search for lower states, in the DFT code (70 atoms): 450 s on 16 vCPUs (AMD EPYC).", "r²SCAN+rVV10 single points of a cluster lifted off its slab, with the search for lower states, in the DFT code (2 atoms): 108 s on 8 vCPUs (AMD EPYC).", "r²SCAN+rVV10 relaxation of a clean slab (68 atoms): 922 s on 16 vCPUs (AMD EPYC).", "test of whether clusters break a slab's bonds, on the learned potential PET-MAD-S v1.6.0 (72 atoms): 265 s on 4 vCPUs (AMD EPYC).", "test of whether clusters break a slab's bonds, on the learned potential PET-OMat-S v1.0.0 (72 atoms): 115 s on 4 vCPUs (AMD EPYC).", "drawing of a cluster's random starts, 14 runs (69 to 74 atoms): 1 to 3 s each on 4 vCPUs (AMD EPYC).", "r²SCAN+rVV10 points that relax a cluster (first steps chosen on PET-OMat-S v1.0.0, corrected to them), in the DFT code, 3 runs (69 atoms): 305 to 694 s each on 8 vCPUs (AMD EPYC).", "r²SCAN+rVV10 points that relax a cluster, with the search for lower states (first steps chosen on PET-OMat-S v1.0.0, corrected to them), in the DFT code (69 atoms): 1,521 s on 16 vCPUs (AMD EPYC).", "RPBE relaxation of a clean slab, 2 runs (68 atoms): 31 to 399 s each on 16 vCPUs (AMD EPYC).", "RPBE points that relax a cluster, with the search for lower states (first steps chosen on PET-OMat-S v1.0.0, corrected to them), in the DFT code (69 atoms): 528 s on 16 vCPUs (AMD EPYC).", "PBEsol relaxation of a clean slab, 2 runs (68 atoms): 29 to 449 s each on 16 vCPUs (AMD EPYC).", "PBEsol points that relax a cluster, with the search for lower states (first steps chosen on PET-OMat-S v1.0.0, corrected to them), in the DFT code (69 atoms): 994 s on 16 vCPUs (AMD EPYC).", "r²SCAN+rVV10 single point of a clean slab, with the search for lower states, in the DFT code (68 atoms): 1,071 s on 16 vCPUs (AMD EPYC).", "r²SCAN+rVV10 states of a free atom in the DFT code (1 atoms): 34 s on 8 vCPUs (AMD EPYC).", "r²SCAN+rVV10 relaxation of a bulk metal in the DFT code (1 atoms): 11 s on 8 vCPUs (AMD EPYC).", "RPBE single point of a clean slab, with the search for lower states, in the DFT code (68 atoms): 249 s on 16 vCPUs (AMD EPYC).", "RPBE states of a free atom in the DFT code (1 atoms): 12 s on 8 vCPUs (AMD EPYC).", "RPBE relaxation of a bulk metal in the DFT code (1 atoms): 7 s on 8 vCPUs (AMD EPYC).", "PBEsol single point of a clean slab, with the search for lower states, in the DFT code (68 atoms): 247 s on 16 vCPUs (AMD EPYC).", "PBEsol states of a free atom in the DFT code (1 atoms): 13 s on 8 vCPUs (AMD EPYC).", "PBEsol relaxation of a bulk metal in the DFT code (1 atoms): 8 s on 8 vCPUs (AMD EPYC)."]}